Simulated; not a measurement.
{"series": "Adsorption of CF2 on bixbyite In₂O₃(111)", "what_changes": "how the surface is ended", "about": "These values are gathered from the members' own records, and the series may have further members that aren't given here. A pair of members is compared in the methods that have both. The methods disagree on it if two put it in opposite orders, each by more than any stated margin, and it's otherwise too close to tell if one is within that margin. Signs are counted likewise. A percentage is null where the mean size is within the margin. Agreement between methods doesn't show that they're right.", "quantities": [{"quantity": "adsorption energy, in eV", "methods_and_checks": ["Plane-wave PAW DFT, with one adsorbate in a periodic slab's cell. A learned potential proposed the poses, r²SCAN+rVV10 relaxed the best, and the other functionals took its lowest structure, which they relaxed again on metals and left as it was elsewhere, so another form may be lower in them. Each value is for the lowest structure found in which the adsorbate stays whole, counted from the clean slab and the free adsorbate, and is negative for binding. A member that reacted in every start, or in effect in its lowest structure, is missing. Reactions weren't searched for and no barrier was calculated, so a member with no remark on a lower product may be only metastable too. Members can also differ in their cell, as each one's coverage shows, and unlike surfaces in their slab's thickness and in how fully they're ended."], "members": [{"member": "bare bixbyite In₂O₃(111)", "note": "0.6 per nm²; C bonded to the surface's O at 1.37 Å, with 2 In–O bonds of the slab opened; on a denser k-mesh than usual; this state may have a partly filled band, so its energy may depend more than usual on the coverage; its class is unchecked against measurements; its own record has a doubt", "r²SCAN+rVV10": -3.12, "rev-vdW-DF2": -3.28, "RPBE-D3": -2.74}, {"member": "fluorinated bixbyite In₂O₃(111), with 3.4 bridging F per nm²", "note": "0.6 per nm²; C bonded to the surface's O at 1.30 Å, with 3 In–O and 2 In–F bonds of the slab opened; on a denser k-mesh than usual; this state may have a partly filled band, so its energy may depend more than usual on the coverage; the search also met a lower product of a reaction, at -2.80 eV in r²SCAN+rVV10; that product may have a partly filled band, so its energy may depend more than usual on the coverage; its class is unchecked against measurements; its own record has a doubt", "r²SCAN+rVV10": -2.65, "rev-vdW-DF2": -2.85, "RPBE-D3": -2.31}, {"member": "fluorinated bixbyite In₂O₃(111), with 10.1 F per nm²", "note": "0.6 per nm²; C bonded to the surface's O at 1.33 Å; on a denser k-mesh than usual; this state may have a partly filled band, so its energy may depend more than usual on the coverage; its class is unchecked against measurements; its own record has a doubt", "r²SCAN+rVV10": -1.81, "rev-vdW-DF2": -2.26, "RPBE-D3": -1.79}, {"member": "hydroxylated bixbyite In₂O₃(111), with 3.4 bridging OH per nm²", "note": "0.6 per nm²; C bonded to the surface's O at 1.33 Å, with 1 In–O bond of the slab opened; on a denser k-mesh than usual; this state may have a partly filled band, so its energy may depend more than usual on the coverage; its class is unchecked against measurements; its own record has a doubt", "r²SCAN+rVV10": -2.38, "rev-vdW-DF2": -2.67, "RPBE-D3": -2.18}], "agreement": {"margin": 0.05, "all methods": {"on_each_member's_sign": {"agree": 4, "disagree": 0}, "on_each_pair's_order": {"agree": 6, "disagree": 0}}, "rev-vdW-DF2 against r²SCAN+rVV10": {"on_each_member's_sign": {"agree": 4, "disagree": 0}, "on_each_pair's_order": {"agree": 6, "disagree": 0}, "mean_difference": -0.275, "mean_absolute_difference_as_percent_of_the_mean_size": 11.0, "mean_absolute_difference_in_changes_between_members_as_percent_of_their_mean_size": 22.9}, "RPBE-D3 against r²SCAN+rVV10": {"on_each_member's_sign": {"agree": 4, "disagree": 0}, "on_each_pair's_order": {"agree": 6, "disagree": 0}, "mean_difference": 0.235, "mean_absolute_difference_as_percent_of_the_mean_size": 9.4, "mean_absolute_difference_in_changes_between_members_as_percent_of_their_mean_size": 29.0}}}]}